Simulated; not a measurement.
{"property": "nucleation of a metal on a surface: a small cluster, flat against heaped", "metal": "Rh", "atoms": 3, "substrate": "Rh(111)", "series": ["Rh clusters on Rh(111), by the number of atoms", "Clusters of 3 atoms on Rh(111), by the metal", "Clusters of 3 Rh atoms, by the substrate"], "slab": "The slab was cut from the bulk crystal, and its lowest 32 atoms are held. Its cell has 64 atoms.", "method": "Plane-wave PAW DFT, with a dipole correction, a 3×3 k-mesh and 0.15 eV of Gaussian smearing, from which the energies are extrapolated to none. PBEsol (cutoff 420 eV) chose the structures. r²SCAN+rVV10 (450 eV) and RPBE (420 eV) relaxed those again wherever they give a value, with no wider search. Each of these has its own lattice constant. In the DFT code each final energy had a search for lower electronic states with collinear spins, which doesn't try every magnetic order. There is no spin–orbit, zero-point or thermal term, and no vibrations were calculated. The free atom is in each method's lowest state, which needn't be the real atom's.", "search": "The learned potentials PET-MAD-S v1.6.0 and PET-OMat-S v1.0.0 (with D3) relaxed 200 random, grown and altered starts, and any that split or came within 4.3 Å of its periodic image was dropped. PBEsol at 420 eV on a 2×2 k-mesh shifted off Γ began to relax 10 of their low structures, and went on with 4, of which 2 had the full settings. A potential also chose some of the relaxations' steps, but every structure here ends on DFT's own forces (at most 0.06 eV/Å, or 0.08 in the other relaxed methods).", "definitions": "A cluster is heaped if an atom sits on top of others, or stands over 1.2 Å above one and clearly further from the slab, so an upright one counts. Any other is called flat, and can be tilted, puckered or even three-dimensional. Either may be a saddle. One under which a bond of the slab has parted counts apart, as reacted. Reactions, alloying and defects weren't searched for. But for their difference, the energies are of the lower of flat and heaped, and a positive binding is a gain.", "known_errors": "This method missed our own marks against measurements. In r²SCAN+rVV10, dimers' binding on metals had a median error of 47% (0.09 eV; always guessing the measured median gives 34%), too strong in 6 of 14, with the right sign in 10 of 11 changes over 0.1 eV. Lone atoms' binding, nearly all on metals, had a median error of 26% (0.53 eV; always guessing the measured median gives 15%), too strong in 21 of 26, with the right sign in 48 of 62 changes over 0.1 eV. Whether the flat cluster of six is the lower gave the observed wetting in 50 of 59 pairs, and wrongly said 'wets' in 9 and 'does not wet' in 0, while guessing that metals alone are wetted gets 50. No nitride, silica or passivated face was among these. A search of twice the effort from another seed, on 25 random pairs of this sort, ended over 0.1 eV lower for 8 of 129 structures and as much higher for 1 (by at most 1.2 eV, or 11% of that one's binding against free atoms). It found 6 forms that the first hadn't, and missed 3. With a denser mesh (and a metal one layer thicker) or a wider sheet, the binding per atom of 12 clusters of four against free atoms moved by at most 0.09 eV (2%). Heaped less flat moved by at most 0.11 eV (10% of its mean size), but for one case whose new search missed the lowest heap, by 2.0 eV.", "doubts": ["Some of these results are doubtful; see the notes after them."], "energies_eV": {"binding per atom, against lone adatoms": {"PBEsol": 0.56, "r²SCAN+rVV10": 0.58, "RPBE": 0.46}, "binding of the last atom, against a lone adatom": {"PBEsol": 0.99, "r²SCAN+rVV10": 1.09, "RPBE": 0.84}, "energy per atom over the bulk metal": {"PBEsol": 1.16, "r²SCAN+rVV10": 1.04, "RPBE": 0.88}, "binding per atom, against free atoms": {"PBEsol": 5.51, "r²SCAN+rVV10": 4.75, "RPBE": 4.1}}, "agreement_on_the_sign": {"binding per atom, against lone adatoms": "all 3 methods agree"}, "forms_not_found": {"heaped": "Of the heaped structures that PBEsol followed, 2 became flat."}, "structures_in_PBEsol": {"surface_cell_ang": [[10.69, 0.0], [5.35, 9.26]], "flat": {"shape": "planar", "raised_atoms": 0, "distances_between_neighbours_ang": [2.54, 2.54, 2.54], "each_atom's_nearest_in_the_slab_ang": ["Rh 2.53, Rh 2.53, Rh 2.57", "Rh 2.53, Rh 2.53, Rh 2.57", "Rh 2.53, Rh 2.53, Rh 2.57"], "heights_over_the_clean_slab's_highest_atom_but_H_ang": [2.03, 2.03, 2.03], "largest_move_of_a_slab_atom_but_H_ang": 0.06, "bader_charge_e": 0.05, "atoms'_Hirshfeld_moments_muB": [0.5, 0.5, 0.5], "moment_of_the_cell_muB": 2.2, "work_function_eV": 4.64, "binding_within_the_cluster_lifted_off_and_frozen_eV": 7.33, "binding_of_that_frozen_cluster_to_the_slab_eV": 9.21, "distance_to_its_periodic_image_ang": 8.1, "atoms_from_its_middle_ang": ["Rh 1.27 -0.73 0.00", "Rh -1.27 -0.73 0.00", "Rh 0.00 1.47 0.00"], "nearest_slab_atoms_ang": ["Rh 0.00 -1.60 -2.01", "Rh -1.38 0.80 -2.01", "Rh 1.38 0.80 -2.01", "Rh 0.00 3.11 -1.98", "Rh 2.69 -1.55 -1.98", "Rh -2.69 -1.55 -1.98"]}}, "lone_adatom": {"binding_against_the_free_atom_eV": {"PBEsol": 4.95, "r²SCAN+rVV10": 4.17, "RPBE": 3.64}, "in_PBEsol": {"each_atom's_nearest_in_the_slab_ang": ["Rh 2.44, Rh 2.44, Rh 2.45"], "heights_over_the_clean_slab's_highest_atom_but_H_ang": [1.86], "largest_move_of_a_slab_atom_but_H_ang": 0.09, "bader_charge_e": 0.02, "atoms'_Hirshfeld_moments_muB": [0.0], "moment_of_the_cell_muB": 0.0, "work_function_eV": 4.86}}, "free_atom's_unpaired_electrons": {"PBEsol": 3.0, "r²SCAN+rVV10": 3.0, "RPBE": 3.0}, "bulk_metal_cohesive_energy_eV": {"PBEsol": 6.68, "r²SCAN+rVV10": 5.79, "RPBE": 4.99}, "clean_slab_in_PBEsol": {"work_function_eV": 5.29}, "other_runs": "Those of the lone adatom, the clean slab and the other references are in this pair's record of two atoms, and each smaller cluster's in its own.", "notes_on_the_results": {"doubts": ["The clean slab is magnetic in r²SCAN+rVV10, which may be an artefact, and the energies there include whatever of that magnetism the metal quenches."]}, "run_times": ["search for a cluster's structures on the learned potential PET-MAD-S v1.6.0 (67 atoms): 299 s on 8 vCPUs (Intel Xeon).", "search for a cluster's structures on the learned potential PET-OMat-S v1.0.0 (67 atoms): 145 s on 8 vCPUs (Intel Xeon).", "PBEsol points of a first look at a cluster (first steps chosen on PET-MAD-S v1.6.0, corrected to them), in the DFT code, 4 runs (67 atoms): 124 to 284 s each on 8 vCPUs (AMD EPYC, Intel Xeon).", "PBEsol points of a first look at a cluster (first steps chosen on PET-OMat-S v1.0.0, corrected to them), in the DFT code, 6 runs (67 atoms): 103 to 253 s each on 8 vCPUs (AMD EPYC).", "PBEsol points that relax a cluster (first steps chosen on PET-OMat-S v1.0.0, corrected to them), in the DFT code (67 atoms): 536 s on 8 vCPUs (AMD EPYC).", "PBEsol points that relax a cluster, with the search for lower states (first steps chosen on PET-MAD-S v1.6.0, corrected to them), in the DFT code (67 atoms): 1,179 s on 16 vCPUs (Intel Xeon).", "PBEsol points that relax a cluster, with the search for lower states (first steps chosen on PET-OMat-S v1.0.0, corrected to them), in the DFT code (67 atoms): 890 s on 16 vCPUs (Intel Xeon).", "r²SCAN+rVV10 points that relax a cluster, with the search for lower states (first steps chosen on PET-MAD-S v1.6.0, corrected to them), in the DFT code (67 atoms): 653 s on 16 vCPUs (AMD EPYC).", "RPBE points that relax a cluster, with the search for lower states (first steps chosen on PET-MAD-S v1.6.0, corrected to them), in the DFT code (67 atoms): 477 s on 16 vCPUs (Intel Xeon).", "PBEsol single points of a cluster lifted off its slab, with the search for lower states, in the DFT code (3 atoms): 34 s on 8 vCPUs (AMD EPYC)."]}